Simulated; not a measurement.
{"material": "amorphous C₉₀Si₁₀ at 3.140 g/cm³", "nominal_atomic_percent": {"C": 90.0, "Si": 10.0}, "how_its_cells_were_made": "Learned potentials (NEPs) cooled 6 melts of about 100 atoms (starting temperature 5300 K) at 12 to 47 K/ps, at the stated density. Of several coolings of each, the amorphous one of lowest energy was annealed by the learned potential PET-MAD. The amorphous ones were 2 from NEP89. VASP, in r²SCAN+rVV10 without spin, then relaxed each glass's atoms at 0 K. Springs hindered gas molecules from forming while it was hot. The density is an input. So fast a quench leaves far more dangling bonds than a real film has, and the composition may really crystallise or unmix.", "no_result": "Its thermal conductivity was to be calculated by the theory of Allen and Feldman, in r²SCAN+rVV10 by our DFT code. Our mean needs 3 amorphous cells with a value, and it had 2.", "notes_on_the_results": {"remarks": ["4 of the 6 melts ended with crystallites or stacked layers, and are left out."]}, "run_times": ["r²SCAN+rVV10 relaxation, perturbation theory and Allen–Feldman sums in our DFT code, 2 runs (100 atoms): 290 to 309 s each on 16 vCPUs (AMD EPYC).", "r²SCAN+rVV10 relaxation, perturbation theory with a field and Allen–Feldman sums in our DFT code (100 atoms): 439 s on 16 vCPUs (AMD EPYC)."]}